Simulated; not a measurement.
{"series": "Single impacts of Ar on a free sheet of graphene, along the normal, aimed at point 2 of an evenly scattered sequence", "what_changes": "the impact's energy", "about": "These values are gathered from the members' own records, and the series may have further members that aren't given here. A pair of members is compared in the methods that have both. The methods disagree on it if two put it in opposite orders, each by more than any stated margin, and it's otherwise too close to tell if one is within that margin. Signs are counted likewise. A percentage is null where the mean size is within the margin. Agreement between methods doesn't show that they're right.", "quantities": [{"quantity": "the share of its energy that the projectile takes away, in %", "methods_and_checks": ["Each value is from one trajectory of a neutral atom into a slab at rest, by Born–Oppenheimer dynamics in VASP in the functional that is named. In r²SCAN this method passed our check against measured scattering and trapping of noble gases on graphite, which doesn't test damage or sputtering. The periodic cells are small, which can change what leaves and the damage. Such cells were tested against much larger ones with Ar, on a learned potential. Where either cell lost an atom off its top, both lost as many in about 70%. The counts of broken bonds differed by 28% of their mean. Bonds are judged by distance."], "members": [{"member": "25 eV", "note": "In r²SCAN: The Ar is reflected, and keeps 1.28 eV (5.1% of its energy). Nothing else leaves within 172 fs. No bond is left broken or new.", "r²SCAN": 5.1}, {"member": "50 eV", "note": "In r²SCAN: The Ar goes right through the slab, and keeps 8.47 eV (16.9% of its energy). Nothing else leaves within 269 fs. Once relaxed, atoms of the slab that have moved by over 1 Å: 2 C (the deepest began level with the host's top). The furthest move is 2.19 Å. Bonds between its remaining atoms that are broken: 4 C–C. New ones: 3 C–C (1.44 to 1.90 Å).", "r²SCAN": 16.9}]}, {"quantity": "the greatest kinetic energy of any of the slab's atoms, in eV", "methods_and_checks": ["Each value is from one trajectory of a neutral atom into a slab at rest, by Born–Oppenheimer dynamics in VASP in the functional that is named. In r²SCAN this method passed our check against measured scattering and trapping of noble gases on graphite, which doesn't test damage or sputtering."], "members": [{"member": "25 eV", "r²SCAN": 3.38}, {"member": "50 eV", "r²SCAN": 7.56}]}, {"quantity": "the potential energy at the step with the greatest force on the projectile, in eV", "methods_and_checks": ["Single points in VASP on structures from one r²SCAN trajectory for each member, counted from the slab at rest and the projectile far away. All the methods share those structures, and what an impact leaves is partly chance, so their agreement doesn't make a jump between members a trend. No such energy has been checked against a measurement."], "members": [{"member": "25 eV", "r²SCAN": 13.53, "r²SCAN+rVV10": 13.37, "PBEsol": 12.55, "RPBE": 13.75}, {"member": "50 eV", "r²SCAN": 22.36, "r²SCAN+rVV10": 22.2, "PBEsol": 21.04, "RPBE": 22.61}], "agreement": {"margin": 0.2, "all methods": {"on_each_member's_sign": {"agree": 2, "disagree": 0}, "on_each_pair's_order": {"agree": 1, "disagree": 0}}, "r²SCAN+rVV10 against r²SCAN": {"on_each_member's_sign": {"agree": 2, "disagree": 0}, "on_each_pair's_order": {"agree": 1, "disagree": 0}, "mean_difference": -0.16, "mean_absolute_difference_as_percent_of_the_mean_size": 0.9, "mean_absolute_difference_in_changes_between_members_as_percent_of_their_mean_size": 0.0}, "PBEsol against r²SCAN": {"on_each_member's_sign": {"agree": 2, "disagree": 0}, "on_each_pair's_order": {"agree": 1, "disagree": 0}, "mean_difference": -1.15, "mean_absolute_difference_as_percent_of_the_mean_size": 6.4, "mean_absolute_difference_in_changes_between_members_as_percent_of_their_mean_size": 3.9}, "RPBE against r²SCAN": {"on_each_member's_sign": {"agree": 2, "disagree": 0}, "on_each_pair's_order": {"agree": 1, "disagree": 0}, "mean_difference": 0.235, "mean_absolute_difference_as_percent_of_the_mean_size": 1.3, "mean_absolute_difference_in_changes_between_members_as_percent_of_their_mean_size": 0.3}}}]}